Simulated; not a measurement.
{"series": "Ordered monolayers: R = biphenyl-4-yl; bare Cu₂O(111); 3.23 molecules per nm²", "what_changes": "the head", "about": "These values are gathered from the members' own records, and the series may have further members that aren't given here. A pair of members is compared in the methods that have both. The methods disagree on it if two put it in opposite orders, each by more than any stated margin, and it's otherwise too close to tell if one is within that margin. Signs are counted likewise. A percentage is null where the mean size is within the margin. Agreement between methods doesn't show that they're right.", "quantities": [{"quantity": "the energy of the equation, per molecule, in eV", "methods_and_checks": ["Plane-wave PAW DFT in VASP 6.6.1, at 0 K with no vibrations. rev-vdW-DF2 relaxed the structures, and r²SCAN+rVV10, optB88-vdW and BEEF-vdW are single points on those. These calculations missed our marks against measured monolayers, as their changes of work function are off by 69 to 87%, mostly too negative, and their energies are unchecked. A second, harder search of 55 random layers found a packing over 0.1 eV lower for 3 of them, by up to 0.3 eV (16%). It moved their changes of work function, which depend strongly on the packing, by about 0.14 eV (12%) on average, and by up to 1.6 eV."], "members": [{"member": "R–COOH → RCOO* + H*", "note": "Protons moved as it relaxed. In each cell the molecules have given none to the face, where by the equation they give 1. The values are of the relaxed structure. One of the face's Cu has moved by 1.4 Å under the layer, and the values include that change of the face.", "rev-vdW-DF2": -2.1, "r²SCAN+rVV10": -2.27, "optB88-vdW": -2.42, "BEEF-vdW": -1.73}, {"member": "R–PO(OH)₂ → RPO₃H* + H*", "note": "One of the face's Cu has moved by 1.5 Å under the layer, and the values include that change of the face.", "rev-vdW-DF2": -2.8, "r²SCAN+rVV10": -3.02, "optB88-vdW": -3.21, "BEEF-vdW": -2.48}, {"member": "R–SH → RS* + H*", "note": "One of the face's Cu has moved by 1.5 Å under the layer, and the values include that change of the face.", "rev-vdW-DF2": -2.47, "r²SCAN+rVV10": -2.76, "optB88-vdW": -2.76, "BEEF-vdW": -1.99}], "agreement": {"margin": 0.1, "all methods": {"on_each_member's_sign": {"agree": 3, "disagree": 0}, "on_each_pair's_order": {"agree": 3, "disagree": 0}}, "r²SCAN+rVV10 against rev-vdW-DF2": {"on_each_member's_sign": {"agree": 3, "disagree": 0}, "on_each_pair's_order": {"agree": 3, "disagree": 0}, "mean_difference": -0.227, "mean_absolute_difference_as_percent_of_the_mean_size": 9.2, "mean_absolute_difference_in_changes_between_members_as_percent_of_their_mean_size": 17.1}, "optB88-vdW against rev-vdW-DF2": {"on_each_member's_sign": {"agree": 3, "disagree": 0}, "on_each_pair's_order": {"agree": 3, "disagree": 0}, "mean_difference": -0.34, "mean_absolute_difference_as_percent_of_the_mean_size": 13.8, "mean_absolute_difference_in_changes_between_members_as_percent_of_their_mean_size": 17.1}, "BEEF-vdW against rev-vdW-DF2": {"on_each_member's_sign": {"agree": 3, "disagree": 0}, "on_each_pair's_order": {"agree": 3, "disagree": 0}, "mean_difference": 0.39, "mean_absolute_difference_as_percent_of_the_mean_size": 15.9, "mean_absolute_difference_in_changes_between_members_as_percent_of_their_mean_size": 22.9}}}, {"quantity": "the change of work function, in eV", "methods_and_checks": ["Plane-wave PAW DFT in VASP 6.6.1, at 0 K with no vibrations. rev-vdW-DF2 relaxed the structures, and r²SCAN+rVV10, optB88-vdW and BEEF-vdW are single points on those. These calculations missed our marks against measured monolayers, as their changes of work function are off by 69 to 87%, mostly too negative, and their energies are unchecked. A second, harder search of 55 random layers found a packing over 0.1 eV lower for 3 of them, by up to 0.3 eV (16%). It moved their changes of work function, which depend strongly on the packing, by about 0.14 eV (12%) on average, and by up to 1.6 eV."], "members": [{"member": "R–COOH → RCOO* + H*", "note": "Protons moved as it relaxed. In each cell the molecules have given none to the face, where by the equation they give 1. The values are of the relaxed structure. One of the face's Cu has moved by 1.4 Å under the layer, and the values include that change of the face.", "rev-vdW-DF2": -1.44, "r²SCAN+rVV10": -1.49, "optB88-vdW": -1.46, "BEEF-vdW": -1.38}, {"member": "R–PO(OH)₂ → RPO₃H* + H*", "note": "One of the face's Cu has moved by 1.5 Å under the layer, and the values include that change of the face.", "rev-vdW-DF2": -0.79, "r²SCAN+rVV10": -0.79, "optB88-vdW": -0.79, "BEEF-vdW": -0.67}, {"member": "R–SH → RS* + H*", "note": "One of the face's Cu has moved by 1.5 Å under the layer, and the values include that change of the face.", "rev-vdW-DF2": -1.12, "r²SCAN+rVV10": -1.1, "optB88-vdW": -1.13, "BEEF-vdW": -1.01}], "agreement": {"margin": 0.3, "all methods": {"on_each_member's_sign": {"agree": 3, "disagree": 0}, "on_each_pair's_order": {"agree": 3, "disagree": 0}}, "r²SCAN+rVV10 against rev-vdW-DF2": {"on_each_member's_sign": {"agree": 3, "disagree": 0}, "on_each_pair's_order": {"agree": 3, "disagree": 0}, "mean_difference": -0.01, "mean_absolute_difference_as_percent_of_the_mean_size": 2.1, "mean_absolute_difference_in_changes_between_members_as_percent_of_their_mean_size": 10.8}, "optB88-vdW against rev-vdW-DF2": {"on_each_member's_sign": {"agree": 3, "disagree": 0}, "on_each_pair's_order": {"agree": 3, "disagree": 0}, "mean_difference": -0.01, "mean_absolute_difference_as_percent_of_the_mean_size": 0.9, "mean_absolute_difference_in_changes_between_members_as_percent_of_their_mean_size": 3.1}, "BEEF-vdW against rev-vdW-DF2": {"on_each_member's_sign": {"agree": 3, "disagree": 0}, "on_each_pair's_order": {"agree": 3, "disagree": 0}, "mean_difference": 0.0967, "mean_absolute_difference_as_percent_of_the_mean_size": 8.7, "mean_absolute_difference_in_changes_between_members_as_percent_of_their_mean_size": 9.2}}}]}